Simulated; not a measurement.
{"material": "R-3m Cs₂O(10-14) on Cmcm Sr₃Sn₂O₇(100)", "family": "junctions of semiconductors and insulators", "design": {"substrate": "Sr3Sn2O7", "film": "Cs2O", "fit": 1}, "method": "One abrupt interface between two stoichiometric slabs in vacuum, at 0 K, with the film strained to the substrate. Indices are on the axes of each space group's standard setting. Each crystal was relaxed beforehand in r²SCAN+rVV10 in VASP. The learned potential PET-MAD ranked its faces and endings, and with D3 chose the arrangement, and but for magnetic metals and some other magnets set the film's thinning and inner displacements and each slab's far face, which DFT holds as they are. r²SCAN+rVV10 in our DFT code (PAW, 480 eV, dipole correction) relaxed up to 6 Å on each side of the interface, and the same atoms of each slab alone, for up to three pairs of endings. The values are those of the pair with the highest work of separation less the cost of its two cuts, which is the potential's less what the bare slabs gain in DFT. Band edges are those of the unstrained bulk crystals in HSE06, plus any spin–orbit shift from r²SCAN in VASP, lined up by the atoms' potentials in each slab's middle, and followed to the interface along any field there.", "check_against_measurements": {"summary": "The valence offsets were compared with published measurements on 103 pairs, whatever face was measured, and the conduction offsets on 40, many of them derived from measured gaps. They were 0.91 and 0.93 eV off (root mean square). Half of the valence offsets were within 0.38 eV, but 19 missed by over 1 eV, and the worst by 3.9 eV. Sorted afterwards, those with a face that is said to be made neutral by a partly filled plane, or with a warning of a field, did no better than predicting no change, and those with a gap of over 6 eV were about 1.2 eV off. The work and the dipole are unchecked. About a fifth of the library was added after this comparison: most of its magnets, ordered alloys and semimetals, every crystal of over 24 atoms, and those with Pr, Nd or a noble gas.", "properties": {"valence offset": {"bar": "missed, with a mean error in a change of 0.92 eV, against a bar of 0.35 and 1.76 for predicting no change", "least_change_taken_as_resolved": "0.95 eV"}, "conduction offset": {"bar": "missed, with a mean error in a change of 0.70 eV, against a bar of 0.35 and 1.42 for predicting no change", "least_change_taken_as_resolved": "0.95 eV"}}}, "known_limit": "Our DFT code often warns that a k-mesh, which is shifted off Γ, lacks the crystal's symmetry. For 107 bulk crystals with that warning, the HSE06 gaps were within 0.1 eV of VASP's. Its effect on the slabs is untested.", "warnings": ["Nothing tests how far the two crystals would react in time, or whether this interface could be grown. Other faces, endings or oxygen contents can give very different values."], "substrate": {"formula": "Sr3Sn2O7", "space_group": "Cmcm", "lattice_lengths_A": [20.533, 5.791, 5.709], "face": "(100)", "cells_in_the_ending": 1, "outer_planes_before_relaxing": "Sr₂O₂, Sn₂O₂ at 1.9 Å, O₂ at 2.3 Å", "on_the_relaxed_bare_face": "each element's outermost atom lies at a depth of 0.0 Å for O, 0.2 Å for Sr and 2.0 Å for Sn", "hse06_gap_eV": 4.13, "r2scan_rvv10_gap_without_spin_orbit_coupling_eV": 3.16, "spin_orbit_coupling_included": true, "bare_ionisation_energy_eV": 5.35, "bare_electron_affinity_eV": 1.22}, "film": {"formula": "Cs2O", "space_group": "R-3m", "lattice_lengths_A": [4.155, 4.155, 19.272], "face": "(10-14)", "cells_in_the_ending": 1, "outer_planes_before_relaxing": "Cs₂O, Cs₂O at 2.9 Å", "on_the_relaxed_bare_face": "each element's outermost atom lies at a depth of 0.0 Å for Cs and 0.6 Å for O", "note": "The lattice lengths are the unstrained crystal's, and the bare levels the strained film's.", "hse06_gap_eV": 2.27, "r2scan_rvv10_gap_without_spin_orbit_coupling_eV": 1.58, "spin_orbit_coupling_included": true, "bare_ionisation_energy_eV": 2.64, "bare_electron_affinity_eV": 0.37}, "fit": "2 cells of Cs₂O(10-14) on 2 of Sr₃Sn₂O₇(100), with [1-210] along [01-1], in 66.1 Å² and 138 atoms; the film is strained by +1.6% and −2.3% in the plane and +0.8% along its normal", "values": {"valence_offset_eV": 1.42, "conduction_offset_eV": -0.44, "work_of_separation_J_per_m2": 0.81, "shortest_distance_across_A": 2.44, "interface_dipole_eV": -1.29, "alignment": "straddling (type I), with the lower conduction edge in Cs₂O and the higher valence edge in Cs₂O"}, "standard_errors": {}, "definitions": {"valence_offset_eV": "The film's valence edge less the substrate's.", "conduction_offset_eV": "The film's conduction edge less the substrate's.", "work_of_separation_J_per_m2": "The energy to part the interface into two relaxed slabs, with the film still strained.", "shortest_distance_across_A": "The shortest distance between an atom of the substrate and one of the film.", "interface_dipole_eV": "How far joining raises the film's levels against the substrate's, from where a common vacuum level puts them."}, "search": ["the learned potential PET-MAD, with D3's dispersion, relaxed 32 placings, and has a work of separation of 0.79 J/m² for this one", "Sr₃Sn₂O₇ ends, before relaxing and in one cell of its face, in Sr₂O₂, Sn₂O₂ at 1.9 Å, O₂ at 2.3 Å", "Cs₂O ends, before relaxing and in one cell of its face, in Cs₂O, Cs₂O at 2.9 Å"], "other_endings": [], "bonding": "shortest distance across 2.44 Å (O–Sr, the film's atom first); contacts within 1.17 times their covalent radii and 0.7 Å of both atoms' shortest: O–Sr 3.0 per nm² at 2.44–2.45 Å, Cs–O 6.0 per nm² at 2.75–2.84 Å", "structure": {"cell_A": [[5.709, 5.791, 0.0], [-5.709, 5.791, 0.0], [0.0, 0.0, 51.84]], "symbols": "O O Sr Sr O O Sn Sn O O Sr Sr O O O O Sn Sn O O Sr Sr O O O O Sr Sr O O Sn Sn O O Sr Sr O O O O Sn Sn O O Sr Sr O O O O Sr Sr O O Sn Sn O O Sr Sr O O O O Sn Sn O O Sr Sr O O O O Sr Sr O O Sn Sn O O Sr Sr O O O O Sn Sn O O Sr Sr O O Cs O Cs Cs O Cs Cs O Cs Cs O Cs Cs O Cs Cs O Cs Cs O Cs Cs O Cs Cs O Cs Cs O Cs Cs O Cs Cs O Cs Cs O Cs Cs O Cs", "substrate_atoms": 96, "positions_from_the_learned_potential_A": [[1.44, 1.78, 6.51], [-1.44, 9.8, 6.51], [1.43, 4.23, 6.73], [-1.44, 7.35, 6.73], [-2.86, 5.78, 8.27], [5.7, 5.8, 8.25], [-4.28, 7.23, 8.51], [4.28, 4.35, 8.51], [-2.85, 8.68, 8.82], [0.01, 2.9, 8.82], [-1.43, 7.26, 10.54], [1.43, 4.32, 10.54], [4.28, 4.74, 10.53], [-4.29, 6.84, 10.53], [2.85, 2.9, 12.25], [0.0, 2.9, 12.25], [4.28, 4.35, 12.54], [-4.28, 7.23, 12.54], [-2.85, 5.79, 12.78], [-0.0, 0.0, 12.78], [-1.43, 7.3, 14.36], [1.43, 4.28, 14.36], [-1.43, 9.82, 14.57], [1.43, 1.76, 14.57], [1.43, 4.65, 16.74], [-1.43, 6.93, 16.74], [-4.28, 7.18, 16.95], [4.28, 4.41, 16.95], [2.85, 2.9, 18.53], [0.0, 2.9, 18.53], [1.43, 4.34, 18.77], [-1.43, 7.24, 18.77], [-2.85, 5.79, 19.06], [-0.0, 0.0, 19.06], [-1.36, 10.12, 20.75], [-4.22, 7.25, 20.74], [-1.46, 7.58, 20.78], [1.32, 3.99, 20.79], [3.04, 5.59, 22.51], [0.18, 5.99, 22.6], [-1.45, 7.24, 22.8], [1.39, 4.35, 22.81], [2.64, 2.71, 22.92], [-0.22, 3.09, 23.1], [4.16, 4.43, 24.47], [1.29, 1.37, 24.45], [-1.48, 7.03, 24.83], [1.59, 4.58, 24.85], [1.44, 7.57, 6.51], [-1.44, 4.01, 6.51], [1.43, 10.02, 6.73], [-1.44, 1.55, 6.73], [2.85, 5.78, 8.27], [-0.01, 5.8, 8.25], [1.43, 7.23, 8.51], [-1.43, 4.35, 8.51], [2.86, 8.68, 8.82], [0.01, 8.69, 8.82], [-1.43, 1.47, 10.54], [1.43, 10.12, 10.54], [-1.43, 4.74, 10.53], [1.42, 6.84, 10.53], [-2.85, 2.9, 12.25], [-0.0, 8.69, 12.25], [-1.43, 4.35, 12.54], [1.43, 7.23, 12.54], [2.85, 5.79, 12.78], [0.0, 5.79, 12.78], [-1.43, 1.51, 14.36], [1.43, 10.07, 14.36], [-1.43, 4.03, 14.57], [1.43, 7.55, 14.57], [-4.28, 4.65, 16.74], [4.28, 6.93, 16.74], [1.43, 7.18, 16.95], [-1.43, 4.41, 16.95], [-2.85, 2.9, 18.53], [0.0, 8.69, 18.53], [1.43, 10.13, 18.77], [-1.43, 1.45, 18.77], [2.85, 5.79, 19.06], [-0.0, 5.79, 19.06], [-1.38, 4.37, 20.77], [1.48, 7.22, 20.78], [-1.5, 1.86, 20.8], [1.42, 9.74, 20.79], [-2.71, 5.61, 22.56], [0.16, 0.19, 22.49], [4.24, 7.26, 22.81], [1.41, 10.11, 22.8], [2.62, 8.48, 23.15], [-0.23, 8.88, 22.95], [-1.63, 4.42, 24.78], [1.24, 7.14, 24.81], [4.4, 6.88, 24.83], [-4.35, 4.68, 24.82], [3.3, 8.07, 45.33], [0.18, 2.57, 44.67], [0.2, 11.26, 45.05], [0.78, 1.94, 42.07], [0.75, 10.67, 42.32], [0.69, 7.85, 42.24], [0.91, 10.45, 39.39], [-2.0, 4.77, 39.36], [3.67, 7.78, 39.32], [-1.84, 4.55, 36.48], [3.82, 7.56, 36.45], [3.77, 4.78, 36.41], [3.98, 7.34, 33.58], [1.07, 1.66, 33.55], [1.02, 10.46, 33.51], [-4.29, 7.09, 30.67], [1.38, 10.06, 30.8], [1.26, 7.31, 30.37], [1.36, 10.04, 27.59], [-1.5, 4.25, 27.24], [4.07, 7.31, 27.54], [0.45, 5.17, 45.33], [3.04, 5.47, 44.67], [-2.65, 8.37, 45.05], [3.64, 4.84, 42.07], [-2.11, 7.78, 42.32], [-2.17, 4.96, 42.24], [-1.94, 7.55, 39.39], [0.86, 7.67, 39.36], [0.81, 4.88, 39.32], [1.02, 7.44, 36.48], [0.97, 4.67, 36.45], [0.92, 1.88, 36.41], [1.12, 4.44, 33.58], [3.93, 4.56, 33.55], [-1.83, 7.57, 33.51], [-1.43, 9.98, 30.66], [-1.47, 7.14, 30.8], [-1.61, 4.4, 30.39], [-1.52, 7.11, 27.61], [1.31, 7.23, 27.28], [1.21, 4.46, 27.56]], "relaxed_positions_A": [[1.44, 1.78, 6.51], [-1.44, 9.8, 6.51], [1.43, 4.23, 6.73], [-1.44, 7.35, 6.73], [-2.86, 5.78, 8.27], [5.7, 5.8, 8.25], [-4.28, 7.23, 8.51], [4.28, 4.35, 8.51], [-2.85, 8.68, 8.82], [0.01, 2.9, 8.82], [-1.43, 7.26, 10.54], [1.43, 4.32, 10.54], [4.28, 4.74, 10.53], [-4.29, 6.84, 10.53], [2.85, 2.9, 12.25], [0.0, 2.9, 12.25], [4.28, 4.35, 12.54], [-4.28, 7.23, 12.54], [-2.85, 5.79, 12.78], [0.0, 0.0, 12.78], [-1.43, 7.3, 14.36], [1.43, 4.28, 14.36], [-1.43, 9.82, 14.57], [1.43, 1.76, 14.57], [1.43, 4.65, 16.74], [-1.43, 6.93, 16.74], [-4.28, 7.18, 16.95], [4.28, 4.41, 16.95], [2.85, 2.9, 18.53], [0.0, 2.9, 18.53], [1.43, 4.34, 18.77], [-1.43, 7.24, 18.77], [-2.85, 5.79, 19.06], [0.0, 0.0, 19.06], [-1.37, 10.12, 20.77], [-4.23, 7.25, 20.75], [-1.45, 7.58, 20.78], [1.33, 3.99, 20.79], [3.03, 5.6, 22.52], [0.16, 5.98, 22.6], [-1.45, 7.24, 22.8], [1.39, 4.34, 22.82], [2.63, 2.7, 22.9], [-0.23, 3.1, 23.08], [4.17, 4.43, 24.49], [1.3, 1.36, 24.47], [-1.49, 7.04, 24.82], [1.59, 4.56, 24.84], [1.44, 7.57, 6.51], [-1.44, 4.01, 6.51], [1.43, 10.02, 6.73], [-1.44, 1.55, 6.73], [2.85, 5.78, 8.27], [-0.01, 5.8, 8.25], [1.43, 7.23, 8.51], [-1.43, 4.35, 8.51], [2.86, 8.68, 8.82], [0.01, 8.69, 8.82], [-1.43, 1.47, 10.54], [1.43, 10.12, 10.54], [-1.43, 4.74, 10.53], [1.42, 6.84, 10.53], [-2.85, 2.9, 12.25], [0.0, 8.69, 12.25], [-1.43, 4.35, 12.54], [1.43, 7.23, 12.54], [2.85, 5.79, 12.78], [0.0, 5.79, 12.78], [-1.43, 1.51, 14.36], [1.43, 10.07, 14.36], [-1.43, 4.03, 14.57], [1.43, 7.55, 14.57], [-4.28, 4.65, 16.74], [4.28, 6.93, 16.74], [1.43, 7.18, 16.95], [-1.43, 4.41, 16.95], [-2.85, 2.9, 18.53], [0.0, 8.69, 18.53], [1.43, 10.13, 18.77], [-1.43, 1.45, 18.77], [2.85, 5.79, 19.06], [0.0, 5.79, 19.06], [-1.38, 4.37, 20.78], [1.48, 7.21, 20.8], [-1.5, 1.85, 20.8], [1.41, 9.74, 20.79], [-2.72, 5.62, 22.56], [0.15, 0.19, 22.5], [4.24, 7.26, 22.82], [1.4, 10.11, 22.8], [2.61, 8.47, 23.12], [-0.24, 8.89, 22.94], [-1.63, 4.42, 24.79], [1.24, 7.15, 24.81], [4.41, 6.89, 24.83], [-4.35, 4.67, 24.81], [3.42, 7.92, 45.34], [0.3, 2.43, 44.68], [0.32, 11.12, 45.05], [0.9, 1.8, 42.08], [0.87, 10.53, 42.33], [0.81, 7.71, 42.25], [1.03, 10.3, 39.39], [-1.87, 4.63, 39.37], [3.79, 7.63, 39.33], [-1.71, 4.4, 36.49], [3.94, 7.42, 36.46], [3.9, 4.63, 36.42], [4.1, 7.19, 33.58], [1.19, 1.52, 33.56], [1.15, 10.32, 33.52], [-4.32, 7.11, 30.71], [1.35, 10.08, 30.73], [1.22, 7.33, 30.41], [1.35, 10.04, 27.62], [-1.5, 4.26, 27.23], [4.07, 7.32, 27.55], [0.57, 5.03, 45.34], [3.16, 5.32, 44.68], [-2.53, 8.22, 45.05], [3.76, 4.69, 42.08], [-1.99, 7.63, 42.33], [-2.04, 4.81, 42.25], [-1.82, 7.4, 39.39], [0.98, 7.52, 39.37], [0.94, 4.74, 39.33], [1.14, 7.3, 36.49], [1.09, 4.52, 36.46], [1.04, 1.74, 36.42], [1.25, 4.29, 33.58], [4.05, 4.41, 33.56], [-1.71, 7.42, 33.52], [-1.46, 10.0, 30.71], [-1.5, 7.16, 30.73], [-1.64, 4.42, 30.42], [-1.53, 7.13, 27.63], [1.32, 7.22, 27.26], [1.22, 4.46, 27.57]], "largest_force_eV_per_A": 0.019}, "run_times": ["structure search with the learned potential PET-MAD and D3 (138 atoms): 438 s on 16 vCPUs (AMD EPYC).", "r²SCAN+rVV10 potentials and edges of a bulk crystal in our DFT code, 2 runs (3 to 24 atoms): 3 to 11 s each on 16 vCPUs (AMD EPYC).", "HSE06 band edges of a bulk crystal in our DFT code (24 atoms): 8 s on 60 vCPUs (AMD EPYC).", "HSE06 band edges of a bulk crystal in our DFT code (3 atoms): 13 s on 16 vCPUs (Intel Xeon).", "r²SCAN+rVV10 relaxation of a slab in our DFT code, 3 runs (42 to 138 atoms): 35 to 502 s each on 16 vCPUs (Intel Xeon).", "r²SCAN+rVV10 single point of a slab in our DFT code, 3 runs (42 to 138 atoms): 40 to 251 s each on 16 vCPUs (AMD EPYC, Intel Xeon)."]}